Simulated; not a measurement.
{"formula": "MnCo3Ga2", "space_group": "P-3m1", "property": "Bader charges", "method": {"name": "r²SCAN, with Bader's analysis of the density", "program": "our DFT code", "known_error": "In our tests on over 100 crystals, our DFT code's and VASP's mean charges of an element differed by 0.01 e in the median, and by about 0.3 e at most, in perchlorates, where our DFT code's match a calculation with all the electrons."}, "notes": ["Sites are numbered by element in the order of the structure's list, and are given only where an element's atoms differ by 0.05 e or more.", "A Bader charge is not an oxidation state: in a salt it's usually smaller, and in an alloy it also counts how the atoms share the space.", "Our own script averages the atoms' charges, and gives any maximum of the density on a bond between two like atoms of a non-metal or metalloid to those atoms.", "Electrons between the atoms, as in an electride, count as an atom's unless the density has a maximum there.", "The remaining notes are on the crystal's structure and ground state.", "r²SCAN can give a metal moments that are too large, or that the real one lacks, and can choose the wrong order."], "structure": {"cell": {"a": 4.032, "c": 9.896}, "sites": [["Mn", "2d", "1/3", "2/3", 0.1651], ["Co", "2c", 0, 0, 0.2544], ["Co", "2d", "1/3", "2/3", 0.4201], ["Co", "2d", "1/3", "2/3", 0.9176], ["Ga", "1a", 0, 0, 0], ["Ga", "1b", 0, 0, 0.5], ["Ga", "2d", "1/3", "2/3", 0.6754]], "relaxed_in": "r²SCAN", "starting_structure": "a guess, made by putting other elements into another crystal's structure, and relaxing or resizing it with learned potentials"}, "values": {"mean_charges_e": {"Mn": 0.56, "Co": -0.35, "Ga": 0.25}, "charges_of_unlike_sites_e": {"Co1": -0.36, "Co2": -0.32, "Co3": -0.37, "Ga1": 0.23, "Ga2": 0.29, "Ga3": 0.24}, "mean_basin_volumes_Å3": {"Mn": 10.3, "Co": 12.0, "Ga": 11.6}}, "ground_state": {"method": "r²SCAN", "program": "our DFT code", "energy_above_hull_meV_per_atom": 0, "magnetic_order": "antiferromagnetic"}, "run_times": {"this_property": ["Our DFT code, r²SCAN single point with Bader charges (24 atoms, 288 k-points, spin-polarised): 55 s on 16 vCPUs (AMD EPYC)."]}}